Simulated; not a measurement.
{"formula": "BaPd2Sb", "space_group": "Pmmn", "property": "plasma frequency and Fermi velocity", "method": {"name": "r²SCAN+rVV10", "program": "The DFT code and BoltzTraP2 26.3.1", "known_error": "In our tests on 28 metals, its plasma frequencies missed the measured ones by 13% in the median and were mostly too high, most of all in the magnets Fe and FeSn, at 1.7 and 2.6 times the measured."}, "notes": ["BoltzTraP2 interpolated the bands from 1173 irreducible k-points. The sums over the Fermi surface are at 300 K, without spin–orbit coupling. The plasma frequency is Drude's, unscreened. All electrons are taken to have one mean free path λ, which isn't calculated. Correlations that make electrons heavier are left out."], "values": {"plasma_frequency_eV": 3.75, "rms_fermi_velocity_1e5_m_per_s": 5.64, "resistivity_times_mean_free_path_1e-16_ohm_m2": 22.2, "lowest_plasma_frequency_eV": 1.43, "highest_plasma_frequency_eV": 5.0, "resistivity_times_mean_free_path_along_best_axis_1e-16_ohm_m2": 13.3, "resistivity_times_mean_free_path_along_worst_axis_1e-16_ohm_m2": 87.4}, "structure": {"origin_choice": 2, "cell": {"a": 4.726, "b": 7.204, "c": 5.933}, "sites": [["Ba", "2a", 0.25, 0.25, 0.1337], ["Pd", "4e", 0.25, 0.057, 0.6092], ["Sb", "2b", 0.25, 0.75, 0.3501]], "relaxed_in": "r²SCAN+rVV10", "starting_structure": "a guess, made by putting other elements into another crystal's structure, and relaxing or resizing it with learned potentials"}, "ground_state": {"method": "r²SCAN+rVV10", "program": "dft", "energy_above_hull_meV_per_atom": 11, "magnetic_order": "none"}, "notes_on_the_results": {"notes": ["The plasma frequency is 5.00 eV along a, 3.89 along b and 1.43 along c, with a root mean square of 3.75. On their own k-mesh, these sums have 0.43 states per eV and atom at the Fermi level.", "The resistivity times λ is 13.3 × 10⁻¹⁶ Ω m² along a, 20.6 along b and 87.4 along c, with a harmonic mean of 22.2."]}, "run_times": {"this_property": ["r²SCAN+rVV10 single point with band energies, 7 runs (8 atoms, 240 k-points): from 8 s (bands at 75 k-points) to 24 s (bands at 1,173 k-points) on 16 vCPUs (AMD EPYC), summing to 1.7 min.", "BoltzTraP2, band interpolation and Boltzmann transport, 4 runs (8 atoms, 5 bands): from 3 s (75 irreducible k-points) to 5 s (1,173 irreducible k-points) on 4 vCPUs (AMD EPYC), summing to 18 s.", "Together these used 29 vCPU-minutes."]}}